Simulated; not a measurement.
{"series": "On fluorinated monoclinic ZrO₂(-111), with 18.0 F per nm², one Zr atom takes one PEt₃ after another", "what_changes": "their number", "about": "These values are gathered from the members' own records, and the series may have further members that aren't given here. A pair of members is compared in the methods that have both. The methods disagree on it if two put it in opposite orders, each by more than any stated margin, and it's otherwise too close to tell if one is within that margin. Signs are counted likewise. A percentage is null where the mean size is within the margin. Agreement between methods doesn't show that they're right.", "quantities": [{"quantity": "the energy to take up the last ligand, in eV", "methods_and_checks": ["A model of a step in thermal atomic layer etching. Materials and reagents are varied systematically, so this pair needn't be a known or workable etch. Each value is the energy of its equation's right side less the left, so a large positive one is a very unfavourable step. What isn't in square brackets is a gas. Each gas is the one written molecule, though some would condense or form dimers, as those of Al and Ga do strongly. Plane-wave PAW DFT, with no zero-point terms. Learned potentials proposed the structures, r²SCAN+rVV10 converged them, and any other method is a single point on those. RPBE has no dispersion term, so can put a state that dispersion binds, as it does a large adsorbed molecule, far too high. This sort of step hasn't been checked against measurements on surfaces. With two or more ligands on the atom, one search alone can miss a far lower form. "], "members": [{"member": "1", "note": "[surface] + PEt₃ → [Zr with 1 PEt₃]. It starts from a rebuilt surface, 0.85 eV below the prepared one in r²SCAN+rVV10, in which the Zr atom has already come out onto the surface, 6.4 Å from its site, and has 6 F as neighbours. An O and an F have also traded sites 8 Å from that atom, which gives 0.2 eV of that gain. With 1 PEt₃, 1 of the surface's own O has changed site. That state's energy includes this, on which the methods can differ much. PEt₃ is triethylphosphine. By a learned potential, the surface with 1 PEt₃ on its Zr atom is metastable by about 0.3 eV. The whole face can rebuild to a lower form. Its own record lists a doubt.", "r²SCAN+rVV10": -1.77, "HSE06-D3(BJ)": -1.88, "rev-vdW-DF2": -1.42, "RPBE": 0.07, "ωB97M-V": -1.81}, {"member": "2", "note": "[Zr with 1 PEt₃] + PEt₃ → [Zr with 2 PEt₃]. It starts from a rebuilt surface, 0.85 eV below the prepared one in r²SCAN+rVV10, in which the Zr atom has already come out onto the surface, 6.4 Å from its site, and has 6 F as neighbours. An O and an F have also traded sites 8 Å from that atom, which gives 0.2 eV of that gain. With 1 PEt₃, 1 of the surface's own O has changed site. That state's energy includes this, on which the methods can differ much. With 2 PEt₃, 1 of the surface's own O has changed site. That state's energy includes this, on which the methods can differ much. PEt₃ is triethylphosphine. By a learned potential, the surface with 1 PEt₃ on its Zr atom is metastable by about 0.3 eV. The whole face can rebuild to a lower form. Its own record lists a doubt.", "r²SCAN+rVV10": -1.61, "HSE06-D3(BJ)": -1.74, "rev-vdW-DF2": -1.44, "RPBE": -0.15, "ωB97M-V": -1.58}], "agreement": {"margin": 0.03, "all methods but RPBE": {"on_each_member's_sign": {"agree": 2, "disagree": 0}, "on_each_pair's_order": {"agree": 0, "disagree": 0, "too_close_to_tell": 1}}, "all methods": {"on_each_member's_sign": {"agree": 1, "disagree": 1}, "on_each_pair's_order": {"agree": 0, "disagree": 1}}, "HSE06-D3(BJ) against r²SCAN+rVV10": {"on_each_member's_sign": {"agree": 2, "disagree": 0}, "on_each_pair's_order": {"agree": 1, "disagree": 0}, "mean_difference": -0.12, "mean_absolute_difference_as_percent_of_the_mean_size": 7.1, "mean_absolute_difference_in_changes_between_members_as_percent_of_their_mean_size": 12.5}, "rev-vdW-DF2 against r²SCAN+rVV10": {"on_each_member's_sign": {"agree": 2, "disagree": 0}, "on_each_pair's_order": {"agree": 0, "disagree": 0, "too_close_to_tell": 1}, "mean_difference": 0.26, "mean_absolute_difference_as_percent_of_the_mean_size": 15.4, "mean_absolute_difference_in_changes_between_members_as_percent_of_their_mean_size": 112.5}, "ωB97M-V against r²SCAN+rVV10": {"on_each_member's_sign": {"agree": 2, "disagree": 0}, "on_each_pair's_order": {"agree": 1, "disagree": 0}, "mean_difference": -0.005, "mean_absolute_difference_as_percent_of_the_mean_size": 2.1, "mean_absolute_difference_in_changes_between_members_as_percent_of_their_mean_size": 43.8}, "RPBE against r²SCAN+rVV10": {"on_each_member's_sign": {"agree": 1, "disagree": 1}, "on_each_pair's_order": {"agree": 0, "disagree": 1}, "mean_difference": 1.65, "mean_absolute_difference_as_percent_of_the_mean_size": 97.6, "mean_absolute_difference_in_changes_between_members_as_percent_of_their_mean_size": 237.5}}}, {"quantity": "the energy for the atom to leave with its ligands, in eV", "methods_and_checks": ["A model of a step in thermal atomic layer etching. Materials and reagents are varied systematically, so this pair needn't be a known or workable etch. Each value is the energy of its equation's right side less the left, so a large positive one is a very unfavourable step. What isn't in square brackets is a gas. Each gas is the one written molecule, though some would condense or form dimers, as those of Al and Ga do strongly. Plane-wave PAW DFT, with no zero-point terms. Learned potentials proposed the structures, r²SCAN+rVV10 converged them, and any other method is a single point on those. RPBE has no dispersion term, so can put a state that dispersion binds, as it does a large adsorbed molecule, far too high. This sort of step hasn't been checked against measurements on surfaces. With two or more ligands on the atom, one search alone can miss a far lower form. "], "members": [{"member": "1", "note": "[Zr with 1 PEt₃] → [vacancy] + ZrF₄(PEt₃). It starts from a rebuilt surface, 0.85 eV below the prepared one in r²SCAN+rVV10, in which the Zr atom has already come out onto the surface, 6.4 Å from its site, and has 6 F as neighbours. An O and an F have also traded sites 8 Å from that atom, which gives 0.2 eV of that gain. With 1 PEt₃, 1 of the surface's own O has changed site. That state's energy includes this, on which the methods can differ much. By a learned potential, the surface with 1 PEt₃ on its Zr atom is metastable by about 0.3 eV. The whole face can rebuild to a lower form. Its own record lists a doubt.", "r²SCAN+rVV10": 3.44, "HSE06-D3(BJ)": 3.36, "rev-vdW-DF2": 2.67, "RPBE": 0.31, "ωB97M-V": 3.57}, {"member": "2", "note": "[Zr with 2 PEt₃] → [vacancy] + ZrF₄(PEt₃)₂. It starts from a rebuilt surface, 0.85 eV below the prepared one in r²SCAN+rVV10, in which the Zr atom has already come out onto the surface, 6.4 Å from its site, and has 6 F as neighbours. An O and an F have also traded sites 8 Å from that atom, which gives 0.2 eV of that gain. With 2 PEt₃, 1 of the surface's own O has changed site. That state's energy includes this, on which the methods can differ much. The whole face can rebuild to a lower form. Its own record lists a doubt.", "r²SCAN+rVV10": 4.18, "HSE06-D3(BJ)": 4.25, "rev-vdW-DF2": 3.37, "RPBE": 0.36, "ωB97M-V": 4.3}], "agreement": {"margin": 0.03, "all methods but RPBE": {"on_each_member's_sign": {"agree": 2, "disagree": 0}, "on_each_pair's_order": {"agree": 1, "disagree": 0}}, "all methods": {"on_each_member's_sign": {"agree": 2, "disagree": 0}, "on_each_pair's_order": {"agree": 1, "disagree": 0}}, "HSE06-D3(BJ) against r²SCAN+rVV10": {"on_each_member's_sign": {"agree": 2, "disagree": 0}, "on_each_pair's_order": {"agree": 1, "disagree": 0}, "mean_difference": -0.005, "mean_absolute_difference_as_percent_of_the_mean_size": 2.0, "mean_absolute_difference_in_changes_between_members_as_percent_of_their_mean_size": 20.3}, "rev-vdW-DF2 against r²SCAN+rVV10": {"on_each_member's_sign": {"agree": 2, "disagree": 0}, "on_each_pair's_order": {"agree": 1, "disagree": 0}, "mean_difference": -0.79, "mean_absolute_difference_as_percent_of_the_mean_size": 20.7, "mean_absolute_difference_in_changes_between_members_as_percent_of_their_mean_size": 5.4}, "ωB97M-V against r²SCAN+rVV10": {"on_each_member's_sign": {"agree": 2, "disagree": 0}, "on_each_pair's_order": {"agree": 1, "disagree": 0}, "mean_difference": 0.125, "mean_absolute_difference_as_percent_of_the_mean_size": 3.3, "mean_absolute_difference_in_changes_between_members_as_percent_of_their_mean_size": 1.4}, "RPBE against r²SCAN+rVV10": {"on_each_member's_sign": {"agree": 2, "disagree": 0}, "on_each_pair's_order": {"agree": 1, "disagree": 0}, "mean_difference": -3.47, "mean_absolute_difference_as_percent_of_the_mean_size": 91.2, "mean_absolute_difference_in_changes_between_members_as_percent_of_their_mean_size": 93.2}}}, {"quantity": "the energy of the whole removal from this site, in eV", "methods_and_checks": ["A model of a step in thermal atomic layer etching. Materials and reagents are varied systematically, so this pair needn't be a known or workable etch. Each value is the energy of its equation's right side less the left, so a large positive one is a very unfavourable step. What isn't in square brackets is a gas. Each gas is the one written molecule, though some would condense or form dimers, as those of Al and Ga do strongly. Plane-wave PAW DFT, with no zero-point terms. Learned potentials proposed the structures, r²SCAN+rVV10 converged them, and any other method is a single point on those. RPBE has no dispersion term, so can put a state that dispersion binds, as it does a large adsorbed molecule, far too high. This sort of step hasn't been checked against measurements on surfaces. With two or more ligands on the atom, one search alone can miss a far lower form. "], "members": [{"member": "1", "note": "[surface] + PEt₃ → [vacancy] + ZrF₄(PEt₃). It starts from a rebuilt surface, 0.85 eV below the prepared one in r²SCAN+rVV10, in which the Zr atom has already come out onto the surface, 6.4 Å from its site, and has 6 F as neighbours. An O and an F have also traded sites 8 Å from that atom, which gives 0.2 eV of that gain. The whole face can rebuild to a lower form. Its own record lists a doubt.", "r²SCAN+rVV10": 1.67, "HSE06-D3(BJ)": 1.48, "rev-vdW-DF2": 1.25, "RPBE": 0.38, "ωB97M-V": 1.77}, {"member": "2", "note": "[surface] + 2 PEt₃ → [vacancy] + ZrF₄(PEt₃)₂. It starts from a rebuilt surface, 0.85 eV below the prepared one in r²SCAN+rVV10, in which the Zr atom has already come out onto the surface, 6.4 Å from its site, and has 6 F as neighbours. An O and an F have also traded sites 8 Å from that atom, which gives 0.2 eV of that gain. The whole face can rebuild to a lower form. Its own record lists a doubt.", "r²SCAN+rVV10": 0.8, "HSE06-D3(BJ)": 0.63, "rev-vdW-DF2": 0.51, "RPBE": 0.28, "ωB97M-V": 0.91}], "agreement": {"margin": 0.03, "all methods but RPBE": {"on_each_member's_sign": {"agree": 2, "disagree": 0}, "on_each_pair's_order": {"agree": 1, "disagree": 0}}, "all methods": {"on_each_member's_sign": {"agree": 2, "disagree": 0}, "on_each_pair's_order": {"agree": 1, "disagree": 0}}, "HSE06-D3(BJ) against r²SCAN+rVV10": {"on_each_member's_sign": {"agree": 2, "disagree": 0}, "on_each_pair's_order": {"agree": 1, "disagree": 0}, "mean_difference": -0.18, "mean_absolute_difference_as_percent_of_the_mean_size": 14.6, "mean_absolute_difference_in_changes_between_members_as_percent_of_their_mean_size": 2.3}, "rev-vdW-DF2 against r²SCAN+rVV10": {"on_each_member's_sign": {"agree": 2, "disagree": 0}, "on_each_pair's_order": {"agree": 1, "disagree": 0}, "mean_difference": -0.355, "mean_absolute_difference_as_percent_of_the_mean_size": 28.7, "mean_absolute_difference_in_changes_between_members_as_percent_of_their_mean_size": 14.9}, "ωB97M-V against r²SCAN+rVV10": {"on_each_member's_sign": {"agree": 2, "disagree": 0}, "on_each_pair's_order": {"agree": 1, "disagree": 0}, "mean_difference": 0.105, "mean_absolute_difference_as_percent_of_the_mean_size": 8.5, "mean_absolute_difference_in_changes_between_members_as_percent_of_their_mean_size": 1.1}, "RPBE against r²SCAN+rVV10": {"on_each_member's_sign": {"agree": 2, "disagree": 0}, "on_each_pair's_order": {"agree": 1, "disagree": 0}, "mean_difference": -0.905, "mean_absolute_difference_as_percent_of_the_mean_size": 73.3, "mean_absolute_difference_in_changes_between_members_as_percent_of_their_mean_size": 88.5}}}]}